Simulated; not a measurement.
{"formula": "CaMn4In8", "space_group": "I4/mmm", "property": "orbital make-up of the electronic states", "method": {"name": "r²SCAN, with Löwdin's projections of the states", "program": "our DFT code", "known_error": "In our tests on 61 crystals, our DFT code and VASP agreed within 0.05 eV on a centre and 1 point on a share nine times in ten, but another choice of orbitals often changes a share by 10 to 60% of itself, and typically moves a centre by 0.1 eV, or by 0.3 for an early metal's d and 0.7 for a metal's p."}, "notes": ["Our DFT code projects the states on free atoms' orbitals, made orthogonal by Löwdin's method, and our own script averages over energy, so counts and shares are approximate.", "A shell's centre is the mean energy of the middle 80% of its filled states, over all its element's atoms, and its marks are the means around their 10% and 90% points. Its count includes its share of the bonds, so a formally empty shell has one too.", "Energies are from the Fermi level, and states are counted down to −12 eV, or −17 for In 5s and In 5p. A shell may have gaps between its marks, so its centre is a mean and needn't be a level. Weight in a distant band can pull a mark far out, and the centre too.", "Densities of states are of both spins, and are converged to about 5%, except beside narrow peaks and in dips. Those at the Fermi level are averaged over about 0.1 eV, so beside a steep edge they take in its tail.", "The rest of the states lies in shells that aren't named, such as most elements' outer s, or in no orbital, as between the atoms. Most metals' empty p shells aren't projected on, so their neighbours' counts and shares take in part of that weight.", "The empty d shell of Ca is projected on for the shares, and not for the counts.", "The d shell of Ca is wide enough to take in part of the neighbours' states, so its weight at the Fermi level can be too high.", "These states are calculated without spin–orbit coupling, which would split In 5p.", "The remaining notes are on the crystal's structure and ground state.", "A non-collinear magnetic order, of which none was calculated, may be lower.", "r²SCAN can give a metal moments that are too large, or that the real one lacks, and can choose the wrong order."], "caution": "The crystal's structure or ground state is in some doubt; see the notes after the results.", "values": {"filled_shells": {"Mn 3d": {"electrons_per_atom": 5.6, "centre_eV": -3.18, "lower_mark_eV": -4.4, "upper_mark_eV": -1.2}, "In 5s": {"electrons_per_atom": 1.2, "centre_eV": -5.81, "lower_mark_eV": -8.9, "upper_mark_eV": -1.6}, "In 5p": {"electrons_per_atom": 2.3, "centre_eV": -3.34, "lower_mark_eV": -7.5, "upper_mark_eV": -0.7}}, "states_at_the_fermi_level_per_eV_per_atom": 0.42, "mean_states_per_eV_per_atom_in_ranges_from_the_fermi_level": {"−1.5 to 0 eV": 0.46, "−0.3 to 0 eV": 0.44, "0 to 0.3 eV": 0.5, "0 to 1.5 eV": 0.62}, "shares_at_the_fermi_level_percent": {"Mn 3d": 39, "In 5p": 38, "In 5s": 10, "Ca 3d": 5, "the rest": 8}, "states_at_the_fermi_level_per_eV_per_atom_of_its_element": {"Ca 3d": 0.27, "Mn 3d": 0.53, "In 5s": 0.071, "In 5p": 0.26}}, "structure": {"cell": {"a": 9.769, "c": 5.875}, "sites": [["Ca", "2a", 0, 0, 0], ["Mn", "8f", 0.25, 0.25, 0.25], ["In", "8i", 0.3303, 0, 0], ["In", "8j", 0.2739, 0.5, 0]], "relaxed_in": "r²SCAN", "starting_structure": "a guess, made by putting other elements into a known structure and scaling its cell"}, "ground_state": {"method": "r²SCAN", "program": "our DFT code", "energy_above_hull_meV_per_atom": 30, "magnetic_order": "ferromagnetic", "kind_of_order_is_decided_in_this_method": false}, "notes_on_the_results": {"notes": ["Within 1.5 eV of the Fermi level the density of states, per eV and atom and averaged over about 0.1 eV, is highest (0.81) at +1.25 eV. Within 1.5 eV of the Fermi level it is lowest (0.41) at −0.50 eV.", "The remaining notes are on the crystal's structure and ground state.", "The magnetic order is undecided, since the lowest states are too close to rank with confidence."]}, "run_times": {"this_property": ["Our DFT code, r²SCAN single point with density of states, 2 runs (13 atoms, 7×7×7 k-mesh, 13×13×13 k-mesh for the density of states, spin-polarised): 2.1 to 3.4 min each on 16 vCPUs (Intel Xeon).", "Of these, the runs added for the analysis of the shells (methods run: r²SCAN) used 55 vCPU-minutes.", "Of these, the runs added for the analysis of the Fermi level (methods run: r²SCAN) used 34 vCPU-minutes.", "A calculation may also rest on runs that weren't added for it."]}}